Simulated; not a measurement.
{"material": "Fm-3m PbSe(110) on Cc Cu₂SnS₃(010)", "family": "junctions of semiconductors and insulators", "design": {"substrate": "Cu2SnS3", "film": "PbSe", "fit": 1}, "method": "One abrupt interface between two stoichiometric slabs in vacuum, at 0 K, with the film strained to the substrate. Indices are on the axes of each space group's standard setting. Each crystal was relaxed beforehand in r²SCAN+rVV10 in VASP. The learned potential PET-MAD ranked its faces and endings, and with D3 chose the arrangement, and but for magnetic metals and some other magnets set the film's thinning and inner displacements and each slab's far face, which DFT holds as they are. r²SCAN+rVV10 in our DFT code (PAW, 480 eV, dipole correction) relaxed up to 6 Å on each side of the interface, and the same atoms of each slab alone, for up to three pairs of endings. The values are those of the pair with the highest work of separation less the cost of its two cuts, which is the potential's less what the bare slabs gain in DFT. Band edges are those of the unstrained bulk crystals in HSE06, plus any spin–orbit shift, lined up by the atoms' potentials in each slab's middle, and followed to the interface along any field there. The spin–orbit shifts of Cu₂SnS₃ and PbSe are HSE06's own, on that build. They're how far the whole zone's edges move, against the mean potential, when the coupling is turned on.", "check_against_measurements": {"summary": "The valence offsets were compared with published measurements on 103 pairs, whatever face was measured, and the conduction offsets on 40, many of them derived from measured gaps. They were 0.91 and 0.93 eV off (root mean square). Half of the valence offsets were within 0.38 eV, but 19 missed by over 1 eV, and the worst by 3.9 eV. Sorted afterwards, those with a face that is said to be made neutral by a partly filled plane, or with a warning of a field, did no better than predicting no change, and those with a gap of over 6 eV were about 1.2 eV off. The work and the dipole are unchecked. About a fifth of the library was added after this comparison: most of its magnets, ordered alloys and semimetals, every crystal of over 24 atoms, and those with Pr, Nd or a noble gas.", "properties": {"valence offset": {"bar": "missed, with a mean error in a change of 0.92 eV, against a bar of 0.35 and 1.76 for predicting no change", "least_change_taken_as_resolved": "0.95 eV"}, "conduction offset": {"bar": "missed, with a mean error in a change of 0.70 eV, against a bar of 0.35 and 1.42 for predicting no change", "least_change_taken_as_resolved": "0.95 eV"}}}, "known_limit": "Our DFT code often warns that a k-mesh, which is shifted off Γ, lacks the crystal's symmetry. For 107 bulk crystals with that warning, the HSE06 gaps were within 0.1 eV of VASP's. Its effect on the slabs is untested.", "warnings": ["Nothing tests how far the two crystals would react in time, or whether this interface could be grown. Other faces, endings or oxygen contents can give very different values."], "caution": "Some of these results are doubtful; see the notes after them.", "substrate": {"formula": "Cu2SnS3", "space_group": "Cc", "lattice_lengths_A": [6.613, 11.466, 6.634], "face": "(010)", "cells_in_the_ending": 1, "outer_planes_before_relaxing": "CuSnS₂, Cu₂S₂ at 1.9 Å", "on_the_relaxed_bare_face": "each element's outermost atom lies at a depth of 0.0 Å for S, 0.7 Å for Cu and 0.7 Å for Sn", "hse06_gap_eV": 0.6, "r2scan_rvv10_gap_without_spin_orbit_coupling_eV": 0.04, "spin_orbit_coupling_included": true, "bare_ionisation_energy_eV": 5.59, "bare_electron_affinity_eV": 4.99}, "film": {"formula": "PbSe", "space_group": "Fm-3m", "lattice_lengths_A": [6.145, 6.145, 6.145], "face": "(110)", "cells_in_the_ending": 1, "outer_planes_before_relaxing": "PbSe, PbSe at 2.2 Å", "on_the_relaxed_bare_face": "each element's outermost atom lies at a depth of 0.0 Å for Se and 0.1 Å for Pb", "note": "The lattice lengths are the unstrained crystal's, and the bare levels the strained film's.", "hse06_gap_eV": 0.15, "r2scan_rvv10_gap_without_spin_orbit_coupling_eV": 0.57, "spin_orbit_coupling_included": true, "bare_ionisation_energy_eV": 4.67, "bare_electron_affinity_eV": 4.52}, "fit": "3 cells of PbSe(110) on 2 of Cu₂SnS₃(010), with [1-1-2] along [101], in 82.7 Å² and 162 atoms; the film is strained by +1.8% and +1.4% in the plane and −1.2% along its normal", "values": {"valence_offset_eV": -0.21, "conduction_offset_eV": -0.65, "work_of_separation_J_per_m2": 0.63, "shortest_distance_across_A": 2.63, "interface_dipole_eV": -1.13, "alignment": "a broken gap (type III), with the lower conduction edge in PbSe and the higher valence edge in Cu₂SnS₃"}, "standard_errors": {"valence_offset_eV": 0.2, "conduction_offset_eV": 0.2, "interface_dipole_eV": 0.2}, "definitions": {"valence_offset_eV": "The film's valence edge less the substrate's.", "conduction_offset_eV": "The film's conduction edge less the substrate's.", "work_of_separation_J_per_m2": "The energy to part the interface into two relaxed slabs, with the film still strained.", "shortest_distance_across_A": "The shortest distance between an atom of the substrate and one of the film.", "interface_dipole_eV": "How far joining raises the film's levels against the substrate's, from where a common vacuum level puts them.", "standard_errors": "Rough allowances for tied endings, a field in a slab, charge in r²SCAN's bands or a semimetal's gap on the k-mesh. They aren't statistical, and leave out the method's own error."}, "search": ["the learned potential PET-MAD, with D3's dispersion, relaxed 32 placings of 2 pairs of endings, and has a work of separation of 0.65 J/m² for this one", "Cu₂SnS₃ ends, before relaxing and in one cell of its face, in CuSnS₂, Cu₂S₂ at 1.9 Å", "PbSe ends, before relaxing and in one cell of its face, in PbSe, PbSe at 2.2 Å"], "other_endings": ["in the same DFT with Cu₂SnS₃ ending in CuS, CuSnS₂ at 2.0 Å (the cut goes through a plane of Cu₂S₂, and leaves it partly filled, with CuS), which ranks 0.20 J/m² behind: valence offset +0.52 eV, conduction offset +0.08 eV, dipole −0.62 eV and work of separation 0.47 J/m², with a bare ionisation energy of 5.80 eV for Cu₂SnS₃ and Se–Cu nearest across (its joined cell's furthest atom, of S, moved 0.70 Å)"], "bonding": "shortest distance across 2.63 Å (Se–Sn, the film's atom first); contacts within 1.17 times their covalent radii and 0.7 Å of both atoms' shortest: Se–Sn 2.4 per nm² at 2.63 Å, Pb–S 1.2 per nm² at 2.77 Å, Pb–Cu 1.2 per nm² at 2.97 Å", "structure": {"cell_A": [[-4.388, 6.25, 0.0], [-8.837, -6.25, 0.0], [0.0, 0.0, 60.48]], "symbols": "Cu S S Sn S Cu Cu S Sn S S Cu Cu S S Sn S Cu Cu S Sn S S Cu Cu S S Sn S Cu Cu S Sn S S Cu Cu S S Sn S Cu Cu S Sn S S Cu Cu S S Sn S Cu Cu S Sn S S Cu Cu S S Sn S Cu Cu S Sn S S Cu Cu S S Sn S Cu Cu S Sn S S Cu Cu S S Sn S Cu Cu S Sn S S Cu Pb Se Pb Se Pb Se Pb Se Pb Se Pb Se Pb Se Pb Se Pb Se Pb Se Pb Se Pb Se Pb Se Pb Se Pb Se Pb Se Pb Se Pb Se Pb Se Pb Se Pb Se Pb Se Pb Se Pb Se Pb Se Pb Se Pb Se Pb Se Pb Se Pb Se Pb Se Pb Se Pb Se", "substrate_atoms": 96, "positions_from_the_learned_potential_A": [[-8.49, -5.97, 8.43], [-8.68, -3.86, 7.75], [-10.97, -0.59, 7.69], [-10.73, -2.85, 8.37], [-7.78, -0.8, 9.66], [-5.5, 3.14, 9.7], [-3.36, -0.04, 9.69], [-3.37, 2.29, 9.89], [-13.15, -0.06, 11.57], [-8.86, -3.8, 11.62], [-10.86, -0.77, 11.68], [-11.06, -3.06, 11.67], [-3.33, 0.07, 13.58], [-3.13, 2.35, 13.62], [-7.75, -0.66, 13.68], [-5.42, 3.09, 13.71], [-11.05, -0.79, 15.38], [-10.98, -3.07, 15.49], [-6.56, 0.06, 15.52], [-8.86, -3.91, 15.64], [-9.84, -0.04, 17.31], [-3.33, 2.46, 17.34], [-7.55, -0.77, 17.4], [-7.75, -3.05, 17.44], [-8.86, -6.18, 19.31], [-8.66, -3.9, 19.35], [-11.05, -0.66, 19.41], [-10.95, -3.16, 19.44], [-7.75, -0.79, 21.11], [-5.45, 3.18, 21.23], [-3.25, 0.06, 21.26], [-3.33, 2.34, 21.37], [-13.14, -0.04, 23.04], [-8.86, -3.79, 23.07], [-10.85, -0.77, 23.14], [-11.05, -3.05, 23.17], [-3.36, 0.11, 25.05], [-3.12, 2.37, 25.08], [-7.78, -0.68, 25.12], [-5.4, 3.08, 25.16], [-11.06, -0.78, 26.93], [-11.05, -3.05, 27.02], [-6.61, -0.07, 27.02], [-8.92, -3.93, 27.07], [-9.82, 0.08, 28.84], [-3.19, 2.46, 28.97], [-7.58, -0.75, 28.95], [-7.45, -2.87, 28.35], [-6.26, 0.28, 8.43], [-6.45, 2.39, 7.75], [-4.36, -0.59, 7.69], [-4.12, -2.85, 8.37], [-1.16, -0.8, 9.66], [-7.73, -3.11, 9.7], [-9.97, -0.04, 9.69], [-9.98, 2.29, 9.89], [-6.54, -0.06, 11.57], [-6.63, 2.45, 11.62], [-4.25, -0.77, 11.68], [-4.45, -3.06, 11.67], [-9.94, 0.07, 13.58], [-9.74, 2.35, 13.62], [-1.13, -0.66, 13.68], [-7.64, -3.16, 13.71], [-4.44, -0.79, 15.38], [-4.37, -3.07, 15.49], [-8.78, -6.19, 15.52], [-6.64, 2.34, 15.64], [-3.22, -0.04, 17.31], [-5.55, -3.79, 17.34], [-5.32, 5.48, 17.4], [-5.52, 3.2, 17.44], [-6.64, 0.07, 19.31], [-6.44, 2.35, 19.35], [-4.44, -0.66, 19.41], [-8.72, 3.09, 19.44], [-1.14, -0.79, 21.11], [-7.67, -3.07, 21.23], [-9.87, 0.06, 21.26], [-5.55, -3.91, 21.37], [-6.53, -0.04, 23.04], [-6.63, 2.46, 23.07], [-4.24, -0.77, 23.14], [-4.44, -3.05, 23.17], [-9.98, 0.04, 25.09], [-9.75, 2.33, 25.05], [-1.15, -0.66, 25.1], [-7.64, -3.18, 25.18], [-4.44, -0.73, 26.85], [-4.3, -2.99, 26.84], [-8.78, -6.2, 26.93], [-6.66, 2.24, 27.04], [-3.35, 0.0, 28.9], [-5.41, -3.73, 28.72], [-5.45, 5.45, 28.7], [-5.18, 3.28, 28.35], [-5.6, 3.27, 52.75], [-1.21, -0.2, 52.79], [-3.42, -0.07, 50.88], [-7.81, 3.04, 50.86], [-5.61, 3.14, 48.49], [-1.21, -0.22, 48.48], [-3.41, -0.12, 46.42], [-7.81, 3.01, 46.42], [-5.61, 3.01, 44.28], [-1.21, -0.12, 44.28], [-3.41, -0.12, 42.13], [-7.81, 3.01, 42.13], [-5.61, 3.01, 39.99], [-1.21, -0.12, 39.99], [-3.41, -0.12, 37.84], [-7.81, 3.01, 37.84], [-5.65, 3.02, 35.75], [-1.21, -0.18, 35.82], [-3.41, -0.09, 33.47], [-7.74, 2.94, 33.41], [-5.53, 3.35, 31.31], [-1.16, -0.09, 31.81], [-5.62, -2.98, 52.75], [-5.62, -0.2, 52.79], [-7.83, -0.07, 50.88], [-7.83, -3.21, 50.86], [-5.63, -3.11, 48.49], [-5.62, -0.22, 48.48], [-7.82, -0.12, 46.42], [-7.83, -3.24, 46.42], [-5.63, -3.24, 44.28], [-5.62, -0.12, 44.28], [-7.82, -0.12, 42.13], [-7.83, -3.24, 42.13], [-5.63, -3.24, 39.99], [-5.62, -0.12, 39.99], [-7.82, -0.12, 37.84], [-7.83, -3.24, 37.84], [-5.66, -3.14, 35.66], [-5.74, -0.17, 35.71], [-7.87, -0.12, 33.42], [-7.94, -3.24, 33.54], [-5.62, -3.11, 31.43], [-4.89, -0.32, 30.95], [-10.03, -2.98, 52.75], [-10.03, -0.2, 52.79], [-12.24, -0.07, 50.88], [-3.4, 3.04, 50.86], [-10.03, -3.11, 48.49], [-10.03, -0.22, 48.48], [-12.23, -0.12, 46.42], [-3.4, 3.01, 46.42], [-10.04, -3.24, 44.28], [-10.03, -0.12, 44.28], [-12.23, -0.12, 42.13], [-3.4, 3.01, 42.13], [-10.04, -3.24, 39.99], [-10.03, -0.12, 39.99], [-12.23, -0.12, 37.84], [-3.4, 3.01, 37.84], [-9.99, -3.17, 35.69], [-9.82, -0.15, 35.64], [-12.32, -0.04, 33.66], [-3.38, 3.0, 33.26], [-10.14, -3.3, 31.21], [-10.36, -0.24, 31.37]], "relaxed_positions_A": [[-8.49, -5.97, 8.43], [-8.68, -3.86, 7.75], [-10.97, -0.59, 7.69], [-10.73, -2.85, 8.37], [-7.78, -0.8, 9.66], [-5.5, 3.14, 9.7], [-3.36, -0.04, 9.69], [-3.37, 2.29, 9.89], [-13.15, -0.06, 11.57], [-8.86, -3.8, 11.62], [-10.86, -0.77, 11.68], [-11.06, -3.06, 11.67], [-3.33, 0.07, 13.58], [-3.13, 2.35, 13.62], [-7.75, -0.66, 13.68], [-5.42, 3.09, 13.71], [-11.05, -0.79, 15.38], [-10.98, -3.07, 15.49], [-6.56, 0.06, 15.52], [-8.86, -3.91, 15.64], [-9.84, -0.04, 17.31], [-3.33, 2.46, 17.34], [-7.55, -0.77, 17.4], [-7.75, -3.05, 17.44], [-8.86, -6.18, 19.31], [-8.66, -3.9, 19.35], [-11.05, -0.66, 19.41], [-10.95, -3.16, 19.44], [-7.75, -0.79, 21.11], [-5.45, 3.18, 21.23], [-3.25, 0.06, 21.26], [-3.33, 2.34, 21.37], [-13.14, -0.04, 23.04], [-8.86, -3.79, 23.07], [-10.85, -0.77, 23.14], [-11.05, -3.05, 23.17], [-3.32, 0.1, 25.04], [-3.1, 2.37, 25.1], [-7.77, -0.68, 25.13], [-5.39, 3.08, 25.16], [-11.05, -0.77, 26.93], [-11.03, -3.05, 27.04], [-6.61, -0.07, 27.04], [-8.9, -3.91, 27.09], [-9.82, 0.1, 28.83], [-3.18, 2.47, 28.98], [-7.57, -0.72, 28.99], [-7.42, -2.82, 28.37], [-6.26, 0.28, 8.43], [-6.45, 2.39, 7.75], [-4.36, -0.59, 7.69], [-4.12, -2.85, 8.37], [-1.16, -0.8, 9.66], [-7.73, -3.11, 9.7], [-9.97, -0.04, 9.69], [-9.98, 2.29, 9.89], [-6.54, -0.06, 11.57], [-6.63, 2.45, 11.62], [-4.25, -0.77, 11.68], [-4.45, -3.06, 11.67], [-9.94, 0.07, 13.58], [-9.74, 2.35, 13.62], [-1.13, -0.66, 13.68], [-7.64, -3.16, 13.71], [-4.44, -0.79, 15.38], [-4.37, -3.07, 15.49], [-8.78, -6.19, 15.52], [-6.64, 2.34, 15.64], [-3.22, -0.04, 17.31], [-5.55, -3.79, 17.34], [-5.32, 5.48, 17.4], [-5.52, 3.2, 17.44], [-6.64, 0.07, 19.31], [-6.44, 2.35, 19.35], [-4.44, -0.66, 19.41], [-8.72, 3.09, 19.44], [-1.14, -0.79, 21.11], [-7.67, -3.07, 21.23], [-9.87, 0.06, 21.26], [-5.55, -3.91, 21.37], [-6.53, -0.04, 23.04], [-6.63, 2.46, 23.07], [-4.24, -0.77, 23.14], [-4.44, -3.05, 23.17], [-9.97, 0.05, 25.09], [-9.73, 2.33, 25.06], [-1.15, -0.67, 25.11], [-7.63, -3.18, 25.17], [-4.44, -0.72, 26.85], [-4.28, -2.99, 26.86], [-8.78, -6.19, 26.93], [-6.65, 2.25, 27.06], [-3.31, 0.0, 28.87], [-5.4, -3.71, 28.74], [-5.4, 5.46, 28.72], [-5.16, 3.29, 28.36], [-5.6, 3.25, 52.7], [-1.21, -0.22, 52.74], [-3.42, -0.09, 50.83], [-7.81, 3.02, 50.81], [-5.61, 3.12, 48.44], [-1.21, -0.24, 48.44], [-3.41, -0.13, 46.38], [-7.81, 2.99, 46.38], [-5.61, 2.99, 44.24], [-1.21, -0.13, 44.24], [-3.41, -0.13, 42.09], [-7.81, 2.99, 42.09], [-5.61, 2.99, 39.94], [-1.21, -0.13, 39.94], [-3.41, -0.13, 37.8], [-7.81, 2.99, 37.8], [-5.66, 3.01, 35.7], [-1.21, -0.19, 35.79], [-3.4, -0.05, 33.48], [-7.74, 2.92, 33.4], [-5.55, 3.41, 31.3], [-1.16, -0.04, 31.82], [-5.62, -3.0, 52.7], [-5.62, -0.22, 52.74], [-7.83, -0.09, 50.83], [-7.83, -3.23, 50.81], [-5.63, -3.13, 48.44], [-5.62, -0.24, 48.44], [-7.82, -0.13, 46.38], [-7.83, -3.26, 46.38], [-5.63, -3.26, 44.24], [-5.62, -0.13, 44.24], [-7.82, -0.13, 42.09], [-7.83, -3.26, 42.09], [-5.63, -3.26, 39.94], [-5.62, -0.13, 39.94], [-7.82, -0.13, 37.8], [-7.83, -3.26, 37.8], [-5.67, -3.15, 35.63], [-5.74, -0.17, 35.67], [-7.91, -0.11, 33.43], [-7.91, -3.24, 33.54], [-5.63, -3.1, 31.43], [-4.87, -0.32, 30.96], [-10.03, -3.0, 52.7], [-10.03, -0.22, 52.74], [-12.24, -0.09, 50.83], [-3.4, 3.02, 50.81], [-10.03, -3.13, 48.44], [-10.03, -0.24, 48.44], [-12.23, -0.13, 46.38], [-3.4, 2.99, 46.38], [-10.04, -3.26, 44.24], [-10.03, -0.13, 44.24], [-12.23, -0.13, 42.09], [-3.4, 2.99, 42.09], [-10.04, -3.26, 39.94], [-10.03, -0.13, 39.94], [-12.23, -0.13, 37.8], [-3.4, 2.99, 37.8], [-10.0, -3.19, 35.65], [-9.83, -0.16, 35.61], [-12.31, -0.02, 33.66], [-3.37, 3.0, 33.25], [-10.11, -3.27, 31.2], [-10.38, -0.26, 31.37]], "largest_force_eV_per_A": 0.011}, "notes_on_the_results": {"warnings": ["r²SCAN all but closes Cu₂SnS₃'s gap, so its edges are less sure.", "Spin–orbit coupling may close or invert PbSe's gap, so its edges may be out by a few tenths of an eV.", "In r²SCAN's narrower gaps the two crystals' bands overlap, so charge that passes between them may make the offsets too small.", "The comparison with measurements had no search of the whole zone, and took every spin–orbit shift from r²SCAN, so it doesn't test how the edges of Cu₂SnS₃ and PbSe are found here."]}, "run_times": ["structure search with the learned potential PET-MAD and D3 (162 atoms): 505 s on 16 vCPUs (AMD EPYC).", "r²SCAN+rVV10 potentials and edges of a bulk crystal in our DFT code, 2 runs (2 to 12 atoms): 4 to 27 s each on 16 vCPUs (AMD EPYC, Intel Xeon).", "HSE06 band edges of a bulk crystal in our DFT code, 2 runs (2 to 12 atoms): 6 to 27 s each on 16 vCPUs (AMD EPYC).", "r²SCAN+rVV10 relaxation of a slab in our DFT code, 5 runs (66 to 162 atoms): 130 to 904 s each on 16 vCPUs (AMD EPYC, Intel Xeon).", "r²SCAN+rVV10 single point of a slab in our DFT code, 5 runs (66 to 162 atoms): 62 to 485 s each on 16 vCPUs (AMD EPYC, Intel Xeon).", "HSE06 band edges of Cu₂SnS₃, at listed points and over the zone, in our DFT code (12 atoms): 26 s on 16 vCPUs (AMD EPYC).", "HSE06 band edges of Cu₂SnS₃ over the zone, without and with spin–orbit coupling, each started from r²SCAN, in our DFT code (12 atoms): 760 s on 16 vCPUs (Intel Xeon).", "HSE06 band edges of PbSe, at listed points and over the zone, in our DFT code (2 atoms): 9 s on 16 vCPUs (Intel Xeon).", "HSE06 band edges of PbSe over the zone, without and with spin–orbit coupling, each started from r²SCAN, in our DFT code (2 atoms): 41 s on 16 vCPUs (Intel Xeon)."]}